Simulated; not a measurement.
{"formula": "Sc4Ir3Pt", "space_group": "P4/mmm", "property": "Bader charges", "method": {"name": "r²SCAN, with Bader's analysis of the density", "program": "our DFT code", "known_error": "In our tests on over 100 crystals, our DFT code's and VASP's mean charges of an element differed by 0.01 e in the median, and by about 0.3 e at most, in perchlorates, where our DFT code's match a calculation with all the electrons."}, "notes": ["A Bader charge is not an oxidation state: in a salt it's usually smaller, and in an alloy it also counts how the atoms share the space.", "Our own script averages the atoms' charges, and gives any maximum of the density on a bond between two like atoms of a non-metal or metalloid to those atoms.", "Electrons between the atoms, as in an electride, count as an atom's unless the density has a maximum there.", "The values leave out spin–orbit coupling."], "values": {"mean_charges_e": {"Sc": 1.64, "Ir": -1.67, "Pt": -1.56}, "mean_basin_volumes_Å3": {"Sc": 9.6, "Ir": 24.0, "Pt": 24.3}}, "structure": {"cell": {"a": 3.175, "c": 13.378}, "sites": [["Sc", "2g", 0, 0, 0.1232], ["Sc", "2g", 0, 0, 0.3707], ["Ir", "1c", 0.5, 0.5, 0], ["Ir", "2h", 0.5, 0.5, 0.2483], ["Pt", "1d", 0.5, 0.5, 0.5]], "relaxed_in": "r²SCAN", "starting_structure": "a guess, made by putting other elements into another crystal's structure, and relaxing or resizing it with learned potentials"}, "ground_state": {"method": "r²SCAN", "program": "our DFT code", "energy_above_hull_meV_per_atom": 9, "magnetic_order": "none"}, "run_times": {"this_property": ["Our DFT code, r²SCAN single point with Bader charges (8 atoms, 676 k-points): 22 s on 4 vCPUs (AMD EPYC)."]}}